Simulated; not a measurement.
{"property": "nucleation of a metal on a surface: a small cluster, flat against heaped", "metal": "Ti", "atoms": 3, "substrate": "α-cristobalite SiO₂(101) with 2.4 OSiMe₃ and 2.4 OH per nm²", "series": ["Ti clusters on α-cristobalite SiO₂(101) with 2.4 OSiMe₃ and 2.4 OH per nm², by the number of atoms", "Clusters of 3 atoms on α-cristobalite SiO₂(101) with 2.4 OSiMe₃ and 2.4 OH per nm², by the metal", "Clusters of 3 Ti atoms, by the substrate"], "slab": "The slab was cut from the bulk crystal, with two sheets of tetrahedra. Its lowest layers are held at the bulk's places, and their cut bonds are capped with H. Its top was annealed with the learned potential PET-MAD-S 1.6, and r²SCAN+rVV10 then chose among several forms. SiMe₃ took the place of H in half of the silanols. Its cell has 160 atoms. The groups are crowded, and this is one of several ways to place them.", "method": "Plane-wave PAW DFT, with a dipole correction, a 2×2 k-mesh and 0.03 eV of Gaussian smearing, from which the energies are extrapolated to none. r²SCAN+rVV10 (cutoff 570 eV) chose the structures. PBEsol (510 eV) and rev-vdW-DF2 (510 eV) relaxed those again wherever they give a value, with no wider search. All are on r²SCAN+rVV10's lattice. In the DFT code each final energy had a search for lower electronic states with collinear spins, which doesn't try every magnetic order. There is no spin–orbit, zero-point or thermal term, and no vibrations were calculated. The free atom is in each method's lowest state, which needn't be the real atom's.", "search": "The learned potentials PET-MAD-S v1.6.0 and PET-OMat-S v1.0.0 (with D3) and a third one relaxed 454 random, grown and altered starts, some of them as deep as the lone adatom, and any that split or came within 4.3 Å of its periodic image was dropped. r²SCAN+rVV10 at 450 eV on a 1×1 k-mesh shifted off Γ began to relax 34 of their low structures, and went on with 16, of which 5 had the full settings. A potential also chose some of the relaxations' steps, but every structure here ends on DFT's own forces (at most 0.06 eV/Å, or 0.08 in the other relaxed methods).", "definitions": "A cluster is heaped if an atom sits on top of others, or stands over 1.2 Å above one and clearly further from the slab, so an upright one counts. Any other is called flat, and can be tilted, puckered or even three-dimensional. Either may be a saddle. One under which a bond of the slab has parted counts apart, as reacted. Reactions, alloying and defects weren't searched for. But for their difference, the energies are of the lower of flat and heaped, and a positive binding is a gain.", "known_errors": "This method missed our own marks against measurements. In r²SCAN+rVV10, dimers' binding on metals had a median error of 47% (0.09 eV; always guessing the measured median gives 34%), too strong in 6 of 14, with the right sign in 10 of 11 changes over 0.1 eV. Lone atoms' binding, nearly all on metals, had a median error of 26% (0.53 eV; always guessing the measured median gives 15%), too strong in 21 of 26, with the right sign in 48 of 62 changes over 0.1 eV. Whether the flat cluster of six is the lower gave the observed wetting in 50 of 59 pairs, and wrongly said 'wets' in 9 and 'does not wet' in 0, while guessing that metals alone are wetted gets 50. No nitride, silica or passivated face was among these. A search of twice the effort from another seed, on 25 random pairs of this sort, ended over 0.1 eV lower for 8 of 129 structures and as much higher for 1 (by at most 1.2 eV, or 11% of that one's binding against free atoms). It found 6 forms that the first hadn't, and missed 3. With a denser mesh (and a metal one layer thicker) or a wider sheet, the binding per atom of 12 clusters of four against free atoms moved by at most 0.09 eV (2%). Heaped less flat moved by at most 0.11 eV (10% of its mean size), but for one case whose new search missed the lowest heap, by 2.0 eV.", "doubts": ["Some of these results are doubtful; see the notes after them."], "changes_of_form": ["In PBEsol the flat cluster reacted with the surface.", "In rev-vdW-DF2 the flat cluster reacted with the surface.", "Of the flat structures that r²SCAN+rVV10 followed, 9 reacted with the surface and 1 became heaped. So the one that is given may be barely stable, or a saddle.", "Of the heaped structures that r²SCAN+rVV10 followed, 5 reacted with the surface. So the one that is given may be barely stable, or a saddle."], "structures_in_r²SCAN+rVV10": {"surface_cell_ang": [[12.86, 0.0], [-2.05, 12.69]], "flat": {"shape": "planar", "raised_atoms": 0, "distances_between_neighbours_ang": [2.27, 2.59, 3.55], "each_atom's_nearest_in_the_slab_ang": ["O 2.25, O 2.34, Si 2.46", "O 2.12, O 2.27, H 2.38", "H 2.08, H 2.23, O 2.36, O 2.49, C 2.50, Si 2.64"], "heights_over_the_clean_slab's_highest_atom_but_H_ang": [-2.93, -2.33, -2.8], "largest_move_of_a_slab_atom_but_H_ang": 2.64, "bader_charge_e": 2.03, "atoms'_Hirshfeld_moments_muB": [-0.9, -1.1, 1.8], "moment_of_the_cell_muB": 0.0, "highest_filled_and_lowest_empty_level_on_the_mesh_from_the_vacuum_eV": [-1.7, -0.94], "binding_within_the_cluster_lifted_off_and_frozen_eV": 3.06, "binding_of_that_frozen_cluster_to_the_slab_eV": 2.83, "distance_to_its_periodic_image_ang": 10.3, "atoms_from_its_middle_ang": ["Ti 0.87 -0.65 -0.25", "Ti 0.85 1.53 0.36", "Ti -1.71 -0.88 -0.11"], "nearest_slab_atoms_ang": ["H -1.33 -1.72 1.75", "O -1.00 2.15 -0.50", "H -3.11 -1.91 1.29", "O 2.66 -1.98 -0.61", "O 2.97 2.24 -0.03", "O 0.39 -0.63 -2.53", "O -2.12 0.28 -2.12", "H 0.08 2.84 2.19", "H 1.56 3.60 1.48", "Si -0.47 0.82 -1.70", "O -1.07 -2.72 -1.65", "C -2.26 -2.37 1.83", "H 3.36 -1.50 -0.14", "H -1.12 3.06 -0.78", "C 0.66 3.76 2.08", "H 2.74 1.16 2.55", "H 0.36 -3.43 0.79", "Si 0.03 -2.16 -2.75", "Si 3.13 2.55 -1.65", "O 1.83 3.37 -2.09", "Si 2.90 -2.50 -2.16", "O 1.43 -3.01 -2.62"]}, "heaped": {"shape": "planar", "raised_atoms": 1, "distances_between_neighbours_ang": [2.34, 2.39, 2.45], "each_atom's_nearest_in_the_slab_ang": ["O 2.37, H 2.38, O 2.55, H 2.61", "H 2.18, O 2.23, H 2.48, C 2.53", "H 3.03, H 3.10, H 3.14, H 3.23, H 3.33"], "heights_over_the_clean_slab's_highest_atom_but_H_ang": [-2.0, -1.6, -0.31], "largest_move_of_a_slab_atom_but_H_ang": 0.78, "bader_charge_e": 0.61, "atoms'_Hirshfeld_moments_muB": [1.1, 1.3, 1.4], "moment_of_the_cell_muB": 4.0, "highest_filled_and_lowest_empty_level_on_the_mesh_from_the_vacuum_eV": [-2.42, -1.72], "binding_within_the_cluster_lifted_off_and_frozen_eV": 3.79, "binding_of_that_frozen_cluster_to_the_slab_eV": 1.84, "distance_to_its_periodic_image_ang": 10.5, "atoms_from_its_middle_ang": ["Ti -0.11 -1.19 -0.70", "Ti -0.80 1.13 -0.30", "Ti 0.91 0.06 1.00"], "nearest_slab_atoms_ang": ["H -2.87 0.49 -0.51", "O -0.36 2.53 -1.98", "O -0.35 -1.64 -3.01", "H 1.03 -2.97 0.39", "H -2.97 2.30 -0.55", "C -3.30 1.40 -0.02", "H -2.95 1.45 1.02", "O -1.89 -2.88 -1.40", "H 0.13 -3.78 -0.97", "C 1.10 -3.63 -0.50", "H 1.77 -3.14 -1.22", "H 0.99 3.14 0.38", "H -0.35 3.47 -1.77", "H -1.17 -2.47 1.57", "H 2.65 -0.36 -1.45", "Si -1.74 -2.52 -2.97", "H 3.73 1.63 0.89"]}, "reacted": {"shape": "planar", "distances_between_neighbours_ang": [2.38, 2.46, 2.89], "each_atom's_nearest_in_the_slab_ang": ["H 1.75, O 1.93, O 1.97, O 2.18", "H 1.87, H 1.94, O 2.19, O 2.37, Si 2.43", "H 1.83, O 1.87"], "heights_over_the_clean_slab's_highest_atom_but_H_ang": [-2.85, -2.32, -2.49], "slab_bonds_parted": {"H–O": 2, "O–Si": 1}, "largest_move_of_a_slab_atom_but_H_ang": 2.87, "bader_charge_e": 4.24, "atoms'_Hirshfeld_moments_muB": [0.5, 0.4, 0.9], "moment_of_the_cell_muB": 2.0, "highest_filled_and_lowest_empty_level_on_the_mesh_from_the_vacuum_eV": [-2.94, -1.83], "distance_to_its_periodic_image_ang": 10.5, "atoms_from_its_middle_ang": ["Ti 0.89 -1.25 -0.29", "Ti 0.70 1.06 0.23", "Ti -1.59 0.18 0.06"], "nearest_slab_atoms_ang": ["H 2.07 -0.19 0.47", "H -1.03 1.82 0.66", "O -0.31 -0.68 1.10", "O 2.42 -2.38 -0.82", "O 0.40 -1.08 -2.41", "H -2.21 -1.99 -0.11", "O -1.90 0.19 -2.20", "H 1.01 2.23 2.22", "O 2.81 2.06 -0.19", "Si -0.12 0.53 -2.00", "H -2.80 -1.55 1.54", "C -2.93 -2.23 0.69", "C 2.09 2.17 2.44", "H 2.36 1.12 2.55", "H -4.24 0.28 1.30", "O -0.62 -3.39 -1.81", "Si 0.23 -2.60 -2.96", "H -0.18 -3.33 1.78", "Si 2.98 -2.86 -2.23", "Si 3.20 2.98 1.17", "H -3.93 -2.13 0.27", "Si -3.40 0.68 -2.65", "O -4.38 -0.23 -1.73"]}}, "lone_adatom": {"binding_against_the_free_atom_eV": {"r²SCAN+rVV10": 0.78, "PBEsol": 1.02, "rev-vdW-DF2": 0.86}, "in_r²SCAN+rVV10": {"each_atom's_nearest_in_the_slab_ang": ["H 2.22, H 2.29, O 2.37, O 2.41, O 2.43, O 2.53"], "heights_over_the_clean_slab's_highest_atom_but_H_ang": [-3.03], "largest_move_of_a_slab_atom_but_H_ang": 0.85, "bader_charge_e": 0.6, "atoms'_Hirshfeld_moments_muB": [2.9], "moment_of_the_cell_muB": 4.0, "highest_filled_and_lowest_empty_level_on_the_mesh_from_the_vacuum_eV": [-1.96, -1.27]}}, "free_atom's_unpaired_electrons": {"r²SCAN+rVV10": 4.0, "PBEsol": 4.0, "rev-vdW-DF2": 3.5, "HSE06+D3(BJ)": 2.0}, "bulk_metal_cohesive_energy_eV": {"r²SCAN+rVV10": 4.88, "PBEsol": 5.82, "rev-vdW-DF2": 5.38}, "clean_slab_in_r²SCAN+rVV10": {"band_edges_from_the_vacuum_on_a_2x2_mesh_through_Gamma_eV": [-6.86, -0.93]}, "other_runs": "Those of the lone adatom, the clean slab and the other references are in this pair's record of two atoms, and each smaller cluster's in its own.", "notes_on_the_results": {"doubts": ["Under the lone adatom, a slab atom over 4.5 Å away moved by 0.9 Å, so its energy may include a change of the surface itself.", "The lone adatom lies 3.0 Å below the slab's highest atom but H, and so in the surface or a hollow of it.", "Under the flat cluster of 2, a slab atom over 4.5 Å away moved by 1.2 Å, so its energy may include a change of the surface itself.", "An atom of the flat cluster of 2 lies 2.9 Å below the slab's highest atom but H, and so in the surface or a hollow of it.", "Under the heaped cluster of 2, a slab atom over 4.5 Å away moved by 0.6 Å, so its energy may include a change of the surface itself.", "An atom of the heaped cluster of 2 lies 2.3 Å below the slab's highest atom but H, and so in the surface or a hollow of it.", "Under the flat cluster, a slab atom over 4.5 Å away moved by 2.0 Å, so its energy may include a change of the surface itself.", "An atom of the flat cluster lies 2.9 Å below the slab's highest atom but H, and so in the surface or a hollow of it.", "Under the heaped cluster, a slab atom over 4.5 Å away moved by 0.8 Å, so its energy may include a change of the surface itself.", "An atom of the heaped cluster lies 2.0 Å below the slab's highest atom but H, and so in the surface or a hollow of it.", "The flat cluster lies down in the surface or beneath it, and the heaped one higher, so heaped less flat compares two places, and isn't a preference of shape.", "With 3 Ti, a heaped structure that was about 0.8 eV lower on the rough settings didn't keep that form as it was relaxed further. So the heaped one that is left lies high, and the energies that would rest on it are left out.", "With 2 and 3 Ti a reacted structure lies lower in r²SCAN+rVV10, so the intact ones that the energies use are only metastable."]}, "run_times": ["relaxations with a learned potential, and not DFT, 4 runs (163 atoms): 1 to 28 s each on one shared H100.", "search for a cluster's structures on the learned potential PET-MAD-S v1.6.0 (163 atoms): 2,037 s on 8 vCPUs (Intel Xeon).", "search for a cluster's structures on the learned potential PET-OMat-S v1.0.0 (163 atoms): 1,851 s on 8 vCPUs (AMD EPYC).", "r²SCAN+rVV10 points of a first look at a cluster, in the DFT code, 10 runs (163 atoms): 13 to 26 s each on one H100.", "r²SCAN+rVV10 points of a first look at a cluster (first steps chosen on PET-MAD-S v1.6.0, corrected to them), in the DFT code, 14 runs (163 atoms): 25 to 57 s each on one H100.", "r²SCAN+rVV10 points of a first look at a cluster (first steps chosen on PET-OMat-S v1.0.0, corrected to them), in the DFT code, 10 runs (163 atoms): 23 to 38 s each on one H100.", "r²SCAN+rVV10 points that relax a cluster (first steps chosen on PET-MAD-S v1.6.0, corrected to them), in the DFT code, 6 runs (163 atoms): 66 to 112 s each on one H100.", "r²SCAN+rVV10 points that relax a cluster, in the DFT code, 4 runs (163 atoms): 24 to 85 s each on one H100.", "r²SCAN+rVV10 points that relax a cluster, with the search for lower states, in the DFT code, 2 runs (163 atoms): 45 to 185 s each on one H100.", "r²SCAN+rVV10 points that relax a cluster, with the search for lower states (first steps chosen on PET-MAD-S v1.6.0, corrected to them), in the DFT code, 2 runs (163 atoms): 62 to 123 s each on one H100.", "r²SCAN+rVV10 points that relax a cluster (first steps chosen on PET-OMat-S v1.0.0, corrected to them), in the DFT code, 6 runs (163 atoms): 50 to 136 s each on one H100.", "search for a cluster's structures at the lone adatom's depth, on the learned potential PET-MAD-S v1.6.0, 3 runs (163 atoms): 373 to 704 s each on 16 vCPUs (AMD EPYC, Intel Xeon).", "search for a cluster's structures at the lone adatom's depth, on the learned potential PET-OMat-S v1.0.0, 3 runs (163 atoms): 544 to 713 s each on 16 vCPUs (AMD EPYC).", "r²SCAN+rVV10 points that relax a cluster, with the search for lower states (first steps chosen on PET-OMat-S v1.0.0, corrected to them), in the DFT code (163 atoms): 160 s on one H100.", "PBEsol points that relax a cluster, with the search for lower states (first steps chosen on PET-OMat-S v1.0.0, corrected to them), in the DFT code (163 atoms): 108 s on one H100.", "PBEsol points that relax a cluster, with the search for lower states, in the DFT code, 2 runs (163 atoms): 23 to 50 s each on one H100.", "rev-vdW-DF2 points that relax a cluster, with the search for lower states (first steps chosen on PET-OMat-S v1.0.0, corrected to them), in the DFT code (163 atoms): 120 s on one H100.", "rev-vdW-DF2 points that relax a cluster, with the search for lower states, in the DFT code, 2 runs (163 atoms): 61 to 82 s each on one H100.", "r²SCAN+rVV10 single points of a cluster lifted off its slab, with the search for lower states, in the DFT code, 2 runs (3 atoms): 25 to 31 s each on one H100."]}